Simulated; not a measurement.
{"formula": "La2Pd9In", "space_group": "Cmmm", "property": "plasma frequency and Fermi velocity", "method": {"name": "r²SCAN", "program": "The DFT code and BoltzTraP2 26.3.1", "known_error": "In our tests on 28 metals, its plasma frequencies missed the measured ones by 13% in the median and were mostly too high, most of all in the magnets Fe and FeSn, at 1.7 and 2.6 times the measured."}, "notes": ["BoltzTraP2 interpolated the bands from 1056 irreducible k-points. The sums over the Fermi surface are at 300 K, without spin–orbit coupling. The plasma frequency is Drude's, unscreened. All electrons are taken to have one mean free path λ, which isn't calculated. Correlations that make electrons heavier are left out."], "structure": {"cell": {"a": 5.428, "b": 9.217, "c": 9.081}, "sites": [["La", "4k", 0, 0, 0.2256], ["Pd", "2b", 0.5, 0, 0], ["Pd", "4e", 0.25, 0.25, 0], ["Pd", "4f", 0.25, 0.25, 0.5], ["Pd", "8n", 0, 0.3327, 0.2498], ["In", "2c", 0.5, 0, 0.5]], "relaxed_in": "r²SCAN", "starting_structure": "a guess, made by putting other elements into a known structure and scaling its cell"}, "values": {"plasma_frequency_eV": 3.56, "rms_fermi_velocity_1e5_m_per_s": 4.55, "resistivity_times_mean_free_path_1e-16_ohm_m2": 19.0, "lowest_plasma_frequency_eV": 3.13, "highest_plasma_frequency_eV": 3.96, "resistivity_times_mean_free_path_along_best_axis_1e-16_ohm_m2": 15.5, "resistivity_times_mean_free_path_along_worst_axis_1e-16_ohm_m2": 25.3}, "ground_state": {"method": "r²SCAN", "program": "dft", "energy_above_hull_meV_per_atom": 19, "magnetic_order": "none"}, "notes_on_the_results": {"notes": ["The plasma frequency is 3.96 eV along b, 3.54 along a and 3.13 along c, with a root mean square of 3.56. On their own k-mesh, these sums have 0.44 states per eV and atom at the Fermi level.", "The resistivity times λ is 15.5 × 10⁻¹⁶ Ω m² along b, 18.6 along a and 25.3 along c, with a harmonic mean of 19.0."]}, "run_times": {"this_property": ["r²SCAN single point with band energies, 8 runs (12 atoms, 180 k-points): from 8 s (bands at 72 k-points) to 37 s (bands at 528 k-points) on 16 vCPUs (AMD EPYC), summing to 3.4 min.", "BoltzTraP2, band interpolation and Boltzmann transport, 4 runs (12 atoms, 8 bands): from 3 s (72 irreducible k-points) to 8 s (1,056 irreducible k-points) on 4 vCPUs (AMD EPYC), summing to 21 s.", "Together these used 55 vCPU-minutes."]}}